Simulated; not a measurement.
{"formula": "GdSiTe3", "space_group": "R-3", "property": "Bader charges", "method": {"name": "r²SCAN+rVV10, with Bader's analysis of the density", "program": "our DFT code", "known_error": "In our tests on over 100 crystals, our DFT code's and VASP's mean charges of an element differed by 0.01 e in the median, and by about 0.3 e at most, in perchlorates, where our DFT code's match a calculation with all the electrons."}, "notes": ["A Bader charge is not an oxidation state: in a salt it's usually smaller, and in an alloy it also counts how the atoms share the space.", "Our own script averages the atoms' charges, and gives any maximum of the density on a bond between two like atoms of a non-metal or metalloid to those atoms.", "The values leave out spin–orbit coupling.", "The remaining notes are on the crystal's structure and ground state.", "Without spin–orbit coupling, a narrow gap in r²SCAN+rVV10 of a compound of Sb, Te, Hg or Tl can be too wide as well as too narrow.", "With spin–orbit coupling a gap in r²SCAN+rVV10 is usually too narrow, so it needn't be nearer the real one than the gap without.", "r²SCAN+rVV10 can choose the wrong magnetic order, or give one to a crystal that really has none."], "caution": "The crystal's structure or ground state is in some doubt; see the notes after the results.", "values": {"mean_charges_e": {"Gd": 1.74, "Si": 0.73, "Te": -0.82}, "mean_basin_volumes_Å3": {"Gd": 19.2, "Si": 16.1, "Te": 44.2}}, "structure": {"cell": {"a": 7.305, "c": 21.78}, "sites": [["Gd", "6c", 0, 0, 0.1675], ["Si", "6c", 0, 0, 0.447], ["Te", "18f", 0.0028, 0.3294, 0.5891]], "relaxed_in": "r²SCAN+rVV10", "starting_structure": "a guess, made by putting other elements into another crystal's structure, and relaxing or resizing it with learned potentials"}, "ground_state": {"method": "r²SCAN+rVV10", "program": "our DFT code", "energy_above_hull_meV_per_atom": 2, "magnetic_order": "antiferromagnetic"}, "notes_on_the_results": {"notes": ["The remaining notes are on the crystal's structure and ground state.", "The ground state's band edges weren't searched for again with spin–orbit coupling, so its gap with that may be too wide."]}, "run_times": {"this_property": ["Our DFT code, r²SCAN+rVV10 single point with Bader charges (20 atoms, 64 k-points, spin-polarised): 2.5 min on 16 vCPUs (Intel Xeon)."]}}